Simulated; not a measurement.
{"series": "Defects on a site of Si in silicon, at the charge -1", "what_changes": "the guest", "about": "These values are gathered from the members' own records, and the series may have further members that aren't given here. A pair of members is compared in the methods that have both. The methods disagree on it if two put it in opposite orders, each by more than any stated margin, and it's otherwise too close to tell if one is within that margin. Signs are counted likewise. A percentage is null where the mean size is within the margin. Agreement between methods doesn't show that they're right.", "quantities": [{"quantity": "the relaxation volume with the Fermi level tied to the valence band's edge, in Å³", "methods_and_checks": ["Plane-wave PAW DFT, from supercells' stresses, with each method on its own lattice. Against measurements, and as a share of their mean size, HSE06 missed the volumes of 12 dopants in Si, Ge, GaAs and diamond by 20% on average, the pressure shifts of 16 levels in Si, Ge, GaAs and InP by 19%, and the traceless dipoles of 6 defects in Si and diamond by 26%, with every clear sign right. Most of those levels' shifts are largely the band's own. No other host was checked, and so no oxide or nitride."], "members": [{"member": "Ag on a site of Si", "HSE06": 3.5, "DD-r²SCAN": 3.3, "r²SCAN": 3.4}, {"member": "Al on a site of Si", "HSE06": 5.4, "DD-r²SCAN": 5.4, "r²SCAN": 5.4}, {"member": "Au on a site of Si", "HSE06": 2.1, "DD-r²SCAN": 2.0, "r²SCAN": 2.1}, {"member": "B on a site of Si", "HSE06": -18.3, "DD-r²SCAN": -18.0, "r²SCAN": -18.2}, {"member": "Be on a site of Si", "HSE06": -6.5, "DD-r²SCAN": -6.4, "r²SCAN": -6.8}, {"member": "Cd on a site of Si", "HSE06": 10.1, "DD-r²SCAN": 9.8, "r²SCAN": 9.6}, {"member": "Co on a site of Si", "HSE06": -1.9, "DD-r²SCAN": -4.1, "r²SCAN": -5.9, "HSEsol": -3.6}, {"member": "Cr on a site of Si", "HSE06": 4.4, "DD-r²SCAN": 3.9, "r²SCAN": 3.2}, {"member": "Cu on a site of Si", "HSE06": -3.9, "DD-r²SCAN": -4.4, "r²SCAN": -4.5}, {"member": "Fe on a site of Si", "HSE06": 3.2, "DD-r²SCAN": 2.4, "r²SCAN": 1.6}, {"member": "Ga on a site of Si", "HSE06": 3.3, "DD-r²SCAN": 2.8, "r²SCAN": 2.6}, {"member": "In on a site of Si", "HSE06": 11.6, "DD-r²SCAN": 11.4, "r²SCAN": 11.5}, {"member": "Ir on a site of Si", "HSE06": -4.2, "DD-r²SCAN": -3.9, "r²SCAN": -3.8}, {"member": "Mg on a site of Si", "HSE06": 11.1, "DD-r²SCAN": 11.1, "r²SCAN": 11.0}, {"member": "Mn on a site of Si", "HSE06": 5.9, "DD-r²SCAN": 4.8, "r²SCAN": 3.6}, {"member": "Mo on a site of Si", "HSE06": 4.4, "DD-r²SCAN": 4.3, "r²SCAN": 3.9}, {"member": "N on a site of Si", "HSE06": -21.9, "DD-r²SCAN": -21.3, "r²SCAN": -21.3}, {"member": "Nb on a site of Si", "HSE06": 9.9, "DD-r²SCAN": 9.9, "r²SCAN": 9.4}, {"member": "Ni on a site of Si", "note": "The search's lowest state in HSE06 had three unpaired electrons. A distorted one with a single unpaired electron was chosen by hand instead, as the likelier real state, so it needn't be HSE06's lowest.", "HSE06": -7.4, "DD-r²SCAN": -7.8, "r²SCAN": -7.9}, {"member": "O on a site of Si", "HSE06": -11.7, "DD-r²SCAN": -11.3, "r²SCAN": -11.2}, {"member": "Pd on a site of Si", "note": "The search's lowest state in HSE06 had three unpaired electrons. A distorted one with a single unpaired electron was chosen by hand instead, as the likelier real state, so it needn't be HSE06's lowest.", "HSE06": -2.1, "DD-r²SCAN": -2.0, "r²SCAN": -1.9}, {"member": "Pt on a site of Si", "note": "The search's lowest state in HSE06 had three unpaired electrons. A distorted one with a single unpaired electron was chosen by hand instead, as the likelier real state, so it needn't be HSE06's lowest.", "HSE06": -1.9, "DD-r²SCAN": -1.8, "r²SCAN": -1.8}, {"member": "Re on a site of Si", "HSE06": 0.7, "DD-r²SCAN": 0.6, "r²SCAN": 0.3}, {"member": "Rh on a site of Si", "HSE06": -5.8, "DD-r²SCAN": -5.4, "r²SCAN": -5.2}, {"member": "Sc on a site of Si", "HSE06": 15.3, "DD-r²SCAN": 15.0, "r²SCAN": 14.8}, {"member": "Ta on a site of Si", "HSE06": 9.8, "DD-r²SCAN": 9.6, "r²SCAN": 9.1}, {"member": "Tc on a site of Si", "HSE06": -0.4, "DD-r²SCAN": -0.4, "r²SCAN": -0.6}, {"member": "Ti on a site of Si", "HSE06": 10.2, "DD-r²SCAN": 9.6, "r²SCAN": 8.9}, {"member": "Tl on a site of Si", "HSE06": 12.1, "DD-r²SCAN": 12.0, "r²SCAN": 12.1}, {"member": "W on a site of Si", "HSE06": 4.9, "DD-r²SCAN": 4.7, "r²SCAN": 4.3}, {"member": "Y on a site of Si", "HSE06": 9.5, "DD-r²SCAN": 9.7, "r²SCAN": 9.4, "HSEsol": 8.1}, {"member": "Zn on a site of Si", "HSE06": 2.9, "DD-r²SCAN": 1.9, "r²SCAN": 1.5}, {"member": "a vacancy of Si", "note": "The search's lowest state in HSE06 had three unpaired electrons. A distorted one with a single unpaired electron was chosen by hand instead, as the likelier real state, so it needn't be HSE06's lowest.", "HSE06": -22.2, "DD-r²SCAN": -20.6, "r²SCAN": -20.5}, {"member": "vanadium on a site of Si", "HSE06": 6.9, "DD-r²SCAN": 6.4, "r²SCAN": 5.7}], "agreement": {"margin": 0.7, "all methods": {"on_each_member's_sign": {"agree": 32, "disagree": 0, "too_close_to_tell": 2}, "on_each_pair's_order": {"agree": 517, "disagree": 2, "too_close_to_tell": 42}}, "DD-r²SCAN against HSE06": {"on_each_member's_sign": {"agree": 32, "disagree": 0, "too_close_to_tell": 2}, "on_each_pair's_order": {"agree": 525, "disagree": 0, "too_close_to_tell": 36}, "mean_difference": -0.171, "mean_absolute_difference_as_percent_of_the_mean_size": 5.5, "mean_absolute_difference_in_changes_between_members_as_percent_of_their_mean_size": 6.0}, "r²SCAN against HSE06": {"on_each_member's_sign": {"agree": 32, "disagree": 0, "too_close_to_tell": 2}, "on_each_pair's_order": {"agree": 517, "disagree": 2, "too_close_to_tell": 42}, "mean_difference": -0.447, "mean_absolute_difference_as_percent_of_the_mean_size": 9.2, "mean_absolute_difference_in_changes_between_members_as_percent_of_their_mean_size": 9.5}, "HSEsol against HSE06": {"on_each_member's_sign": {"agree": 2, "disagree": 0}, "on_each_pair's_order": {"agree": 1, "disagree": 0}, "mean_difference": -1.55, "mean_absolute_difference_as_percent_of_the_mean_size": 27.2, "mean_absolute_difference_in_changes_between_members_as_percent_of_their_mean_size": 2.6}}}]}